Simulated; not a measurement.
{"step": "TaI* → Ta* + I*", "face": "TaSi₂(10-12)", "method": "r²SCAN+rVV10 single points in two plane-wave PAW programs, our DFT code and VASP 6.6.1 (at 600 eV, mostly on its GW or hard potentials, with real-space projectors and from a rough start in RPBE), on a saddle and the minima on its two sides, as rev-vdW-DF2 made them from a learned potential's path. They share the slab of 87 atoms, the k-mesh and the smearing. Both values are without spin, so that they can be compared. rev-vdW-DF2 found no moment at the saddle, though r²SCAN may have a lower, magnetic state. The minima needn't be the lowest states of the reactants and products, and a star marks what is adsorbed. This tests the programs, and says nothing of the functional's own error.", "bonded": {"before": "Ta to 3 Si and 3 Ta; I to 1 Ta", "top": "Ta to 3 Si and 3 Ta; I to 1 Si and 1 Ta", "after": "Ta to 3 Si and 3 Ta; I to 1 Si and 1 Ta"}, "top_above_the_minimum_before_it_eV": {"our DFT code": 0.943, "VASP": 0.944, "difference": "0.001 eV, 0.1% of their mean size"}, "top_above_the_minimum_after_it_eV": {"our DFT code": 0.069, "VASP": 0.066, "difference": "0.003 eV, of values near zero"}, "run_times": ["r²SCAN+rVV10 single point on a slab in our DFT code, with a search for lower electronic states, 3 runs (89 atoms): 256 to 293 s each on 16 vCPUs (AMD EPYC)."]}